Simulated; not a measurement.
{"series": "The (010) films of TiSi2 (C54) with both faces ending in Si that, as cut, lies 0.72 Å above the next layer, of Ti, with O on the upper face", "what_changes": "the thickness", "about": "These values are gathered from the members' own records, and the series may have further members that aren't given here. A pair of members is compared in the methods that have both. The methods disagree on it if two put it in opposite orders, each by more than any stated margin, and it's otherwise too close to tell if one is within that margin. Signs are counted likewise. A percentage is null where the mean size is within the margin. Agreement between methods doesn't show that they're right.", "quantities": [{"quantity": "the ballistic conductance per area along [100], in 1/(fΩ m²)", "methods_and_checks": ["Plane-wave DFT in VASP, for perfect, free-standing cuts through the crystal, relaxed in r²SCAN, and scaled to each other method's lattice. The cover has one atom in each repeat of the bare film, or 4.9 per nm². It's perfectly ordered, so it changes the bands but scatters nothing. Its atoms lie 4.8 Å apart, in rows that are 4.3 Å apart and run at 0° to [100] and 61° to [10-1]. Sizes are nominal. The ballistic conductance counts the open channels at 300 K, and isn't a resistivity. It hasn't been checked against measurements."], "members": [{"member": "0.62 nm, of Ti3OSi6", "note": "In r²SCAN, PBEsol and RPBE the conductance changes by over half within 0.1 eV of the chemical potential, so a small error in the levels would move it much.", "r²SCAN": 0.189, "PBEsol": 0.201, "RPBE": 0.198}, {"member": "1.24 nm, of Ti6OSi12", "r²SCAN": 0.526, "PBEsol": 0.528, "RPBE": 0.519}], "agreement": {"margin": 0.02, "all methods": {"on_each_member's_sign": {"agree": 2, "disagree": 0}, "on_each_pair's_order": {"agree": 1, "disagree": 0}}, "PBEsol against r²SCAN": {"on_each_member's_sign": {"agree": 2, "disagree": 0}, "on_each_pair's_order": {"agree": 1, "disagree": 0}, "mean_difference": 0.007, "mean_absolute_difference_as_percent_of_the_mean_size": 2.0, "mean_absolute_difference_in_changes_between_members_as_percent_of_their_mean_size": 3.0}, "RPBE against r²SCAN": {"on_each_member's_sign": {"agree": 2, "disagree": 0}, "on_each_pair's_order": {"agree": 1, "disagree": 0}, "mean_difference": 0.001, "mean_absolute_difference_as_percent_of_the_mean_size": 2.2, "mean_absolute_difference_in_changes_between_members_as_percent_of_their_mean_size": 4.7}}}, {"quantity": "the ballistic conductance per area along [10-1], in 1/(fΩ m²)", "methods_and_checks": ["Plane-wave DFT in VASP, for perfect, free-standing cuts through the crystal, relaxed in r²SCAN, and scaled to each other method's lattice. The cover has one atom in each repeat of the bare film, or 4.9 per nm². It's perfectly ordered, so it changes the bands but scatters nothing. Its atoms lie 4.8 Å apart, in rows that are 4.3 Å apart and run at 0° to [100] and 61° to [10-1]. Sizes are nominal. The ballistic conductance counts the open channels at 300 K, and isn't a resistivity. It hasn't been checked against measurements."], "members": [{"member": "0.62 nm, of Ti3OSi6", "note": "In r²SCAN, PBEsol and RPBE the conductance changes by over half within 0.1 eV of the chemical potential, so a small error in the levels would move it much.", "r²SCAN": 0.205, "PBEsol": 0.216, "RPBE": 0.208}, {"member": "1.24 nm, of Ti6OSi12", "r²SCAN": 0.417, "PBEsol": 0.414, "RPBE": 0.412}], "agreement": {"margin": 0.02, "all methods": {"on_each_member's_sign": {"agree": 2, "disagree": 0}, "on_each_pair's_order": {"agree": 1, "disagree": 0}}, "PBEsol against r²SCAN": {"on_each_member's_sign": {"agree": 2, "disagree": 0}, "on_each_pair's_order": {"agree": 1, "disagree": 0}, "mean_difference": 0.004, "mean_absolute_difference_as_percent_of_the_mean_size": 2.3, "mean_absolute_difference_in_changes_between_members_as_percent_of_their_mean_size": 6.6}, "RPBE against r²SCAN": {"on_each_member's_sign": {"agree": 2, "disagree": 0}, "on_each_pair's_order": {"agree": 1, "disagree": 0}, "mean_difference": -0.001, "mean_absolute_difference_as_percent_of_the_mean_size": 1.3, "mean_absolute_difference_in_changes_between_members_as_percent_of_their_mean_size": 3.8}}}, {"quantity": "the adsorption energy over half a molecule, in eV", "methods_and_checks": ["Plane-wave DFT in VASP, for perfect, free-standing cuts through the crystal, relaxed in r²SCAN, and scaled to each other method's lattice. The cover has one atom in each repeat of the bare film, or 4.9 per nm². It's perfectly ordered, so it changes the bands but scatters nothing. Its atoms lie 4.8 Å apart, in rows that are 4.3 Å apart and run at 0° to [100] and 61° to [10-1]. Sizes are nominal. The ballistic conductance counts the open channels at 300 K, and isn't a resistivity. It hasn't been checked against measurements."], "members": [{"member": "0.62 nm, of Ti3OSi6", "note": "In r²SCAN, PBEsol and RPBE the conductance changes by over half within 0.1 eV of the chemical potential, so a small error in the levels would move it much.", "r²SCAN": -4.08, "PBEsol": -3.96, "RPBE": -3.62}, {"member": "1.24 nm, of Ti6OSi12", "r²SCAN": -4.13, "PBEsol": -4.05, "RPBE": -3.71}], "agreement": {"margin": 0.03, "all methods": {"on_each_member's_sign": {"agree": 2, "disagree": 0}, "on_each_pair's_order": {"agree": 1, "disagree": 0}}, "PBEsol against r²SCAN": {"on_each_member's_sign": {"agree": 2, "disagree": 0}, "on_each_pair's_order": {"agree": 1, "disagree": 0}, "mean_difference": 0.1, "mean_absolute_difference_as_percent_of_the_mean_size": 2.4, "mean_absolute_difference_in_changes_between_members_as_percent_of_their_mean_size": 80.0}, "RPBE against r²SCAN": {"on_each_member's_sign": {"agree": 2, "disagree": 0}, "on_each_pair's_order": {"agree": 1, "disagree": 0}, "mean_difference": 0.44, "mean_absolute_difference_as_percent_of_the_mean_size": 10.7, "mean_absolute_difference_in_changes_between_members_as_percent_of_their_mean_size": 80.0}}}]}